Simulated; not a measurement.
{"formula": "RaAtF", "space_group": "P4/nmm", "property": "orbital make-up of the electronic states", "method": {"name": "r²SCAN+rVV10, with Löwdin's projections of the states", "program": "our DFT code", "known_error": "In our tests on 61 crystals, our DFT code and VASP agreed within 0.05 eV on a centre and 1 point on a share nine times in ten, but another choice of orbitals often changes a share by 10 to 60% of itself, and typically moves a centre by 0.1 eV, or by 0.3 for an early metal's d and 0.7 for a metal's p."}, "notes": ["Our DFT code projects the states on free atoms' orbitals, made orthogonal by Löwdin's method, and our own script averages over energy, so counts and shares are approximate.", "A shell's centre is the mean energy of the middle 80% of its filled states, over all its element's atoms, and its marks are the means around their 10% and 90% points. Its count includes its share of the bonds, so a formally empty shell has one too.", "What a shell has below the lowest energy that is counted, as in the 2s bands of N, O and F, is left out, so its count can be short.", "Energies are from the valence-band top, and states are counted down to −12 eV. A shell may have gaps between its marks, so its centre is a mean and needn't be a level. Weight in a distant band can pull a mark far out, and the centre too.", "The shares of the highest filled and the lowest empty state are means over any states that are degenerate with them. Those within 0.3 eV can differ, since a flatter band nearby can outweigh that state.", "The empty d shell of Ra is projected on for the shares, and not for the counts.", "The d shell of Ra is wide enough to take in part of the neighbours' states, so its weight in the filled states can be too high.", "These states are calculated without spin–orbit coupling, which would split At 6p.", "The remaining notes are on the crystal's structure and ground state.", "Nearly all the compounds of At and Ra from which the hull is built are copies of like elements' compounds, so a missing competing phase is likelier than usual.", "Spin–orbit coupling, left out unless a result names it, is strong in At. In our r²SCAN tests it raised four astatides' formation energies by 0.2 eV per At atom, lowered KAtF₄'s by as much, and narrowed the astatides' gaps by up to 0.9 eV.", "The gap in r²SCAN+rVV10 is typically 20 to 30% too narrow, by our tests.", "With spin–orbit coupling a gap in r²SCAN+rVV10 is usually too narrow, so it needn't be nearer the real one than the gap without."], "caution": "Some of these results are doubtful; see the notes after them.", "structure": {"origin_choice": 2, "cell": {"a": 4.852, "c": 8.17}, "sites": [["Ra", "2c", 0.25, 0.25, 0.1632], ["At", "2c", 0.25, 0.25, 0.6523], ["F", "2a", 0.75, 0.25, 0]], "relaxed_in": "r²SCAN+rVV10", "starting_structure": "a guess, made by putting other elements into another crystal's structure, with its cell estimated from like compounds, by learned potentials and a fit to DFT's volumes"}, "values": {"filled_shells": {"At 6p": {"electrons_per_atom": 5.7, "centre_eV": -0.94, "lower_mark_eV": -1.8, "upper_mark_eV": -0.3}, "F 2p": {"electrons_per_atom": 5.8, "centre_eV": -3.82, "lower_mark_eV": -4.4, "upper_mark_eV": -3.5}}, "shares_within_0.3_eV_of_the_valence_band_top_percent": {"At 6p": 90, "Ra 6d": 5, "F 2p": 2, "the rest": 2}, "shares_within_0.3_eV_of_the_conduction_band_bottom_percent": {"Ra 6d": 4, "At 6p": 3, "the rest": 93}, "shares_of_the_highest_filled_state_percent": {"At 6p": 93, "Ra 6d": 3, "F 2p": 2, "the rest": 2}, "shares_of_the_lowest_empty_state_percent": {"Ra 6d": 2, "the rest": 97}}, "ground_state": {"method": "r²SCAN+rVV10", "program": "our DFT code", "energy_above_hull_meV_per_atom": 0, "magnetic_order": "none"}, "notes_on_the_results": {"notes": ["The rest of the states lies in shells that aren't named, such as most elements' outer s, or in no orbital, as between the atoms. At the conduction-band bottom it is so large that the named shells are a poor description. Most metals' empty p shells aren't projected on, so their neighbours' counts and shares take in part of that weight."]}, "run_times": {"this_property": ["Our DFT code, r²SCAN+rVV10 single point with density of states, 2 runs (6 atoms, 75 k-points, 1,008-point k-mesh for the density of states): 16 to 18 s each on 16 vCPUs (Intel Xeon).", "Of these, the runs added for the analysis of the shells (methods run: r²SCAN+rVV10) used 4.3 vCPU-minutes.", "Of these, the runs added for the analysis of the band edges (methods run: r²SCAN+rVV10) used 4.8 vCPU-minutes.", "A calculation may also rest on runs that weren't added for it."]}}